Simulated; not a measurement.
{"series": "Wet etching by water, helped by H₃PO₄, with 3 further water molecules: Si–OH, with H or SiH₃ on the centre", "what_changes": "the number of SiH₃ groups on the centre", "about": "These values are gathered from the members' own records, and the series may have further members that aren't given here. A pair of members is compared in the methods that have both. The methods disagree on it if two put it in opposite orders, each by more than any stated margin, and it's otherwise too close to tell if one is within that margin. Signs are counted likewise. A percentage is null where the mean size is within the margin. Agreement between methods doesn't show that they're right.", "quantities": [{"quantity": "the free-energy barrier at 25 °C, in kJ/mol, as the largest rise from the separate reactants, their complex or an intermediate", "methods_and_checks": ["Each cluster is a free molecule, whose name gives the bond that breaks after a dash, or as atoms 1 and 2 of its SMILES, and one step's rate isn't a film's etch rate. The functionals' values are def2-TZVPD single points by PySCF 2.15.1, in SMD water unless another continuum is named, on B3LYP-D4's structures, which a learned potential proposed, and with B3LYP-D4's vibrations. Any CCSD(T) is Psi4 1.11's DLPNO, with MP2's correction to the basis limit and ωB97M-V's solvation. The separate reactants are the cluster alone, and the etchant with its waters, each at 1 mol/L but for water, which is pure. Every method's barrier is along the path whose top is the lowest found by ωB97M-V, though it may start from a minimum beside that path, and every method's highest free energy is on that same path, which needn't be the lowest by the other methods. These calculations missed their check against measurements. ωB97M-V's barriers are 13 kJ/mol (17%) off on average for molecules in water, and order 49 of 53 clearly different pairs rightly, but its differences are about as far off as the measured ones are large. Against films' etch rates it's 27 kJ/mol (30%) off for Si, Ge and their compounds, and 44 (54%) too low for metals' oxides. It orders only 24 of 35 clear pairs of films rightly, and wrongly makes nitride faster than silica in dilute HF, and Ge slower than Si in H₂O₂.", "Water's own path also runs in such a bath, so a barrier above water's doesn't mean that this etchant slows the step."], "members": [{"member": "SiH₃–OH", "note": "Associative.", "ωB97M-V": 57.1, "PBE0-D3(BJ)": 53.5, "r²SCAN-D4": 54.7, "LC-ωPBE-D3(BJ)": 54.0, "ωB97M-V in C-PCM": 59.1}, {"member": "SiH₂(SiH₃)–OH", "note": "Associative.", "ωB97M-V": 62.5, "PBE0-D3(BJ)": 61.2, "r²SCAN-D4": 62.5, "LC-ωPBE-D3(BJ)": 58.9, "ωB97M-V in C-PCM": 70.7}, {"member": "SiH(SiH₃)₂–OH", "note": "Associative.", "ωB97M-V": 60.6, "PBE0-D3(BJ)": 63.7, "r²SCAN-D4": 63.6, "LC-ωPBE-D3(BJ)": 57.6, "ωB97M-V in C-PCM": 67.0}, {"member": "Si(SiH₃)₃–OH", "note": "Direct.", "ωB97M-V": 73.2, "PBE0-D3(BJ)": 77.5, "r²SCAN-D4": 76.5, "LC-ωPBE-D3(BJ)": 70.4, "ωB97M-V in C-PCM": 80.2}], "agreement": {"margin": 4.0, "all methods": {"on_each_member's_sign": {"agree": 4, "disagree": 0}, "on_each_pair's_order": {"agree": 4, "disagree": 0, "too_close_to_tell": 2}}, "PBE0-D3(BJ) against ωB97M-V": {"on_each_member's_sign": {"agree": 4, "disagree": 0}, "on_each_pair's_order": {"agree": 4, "disagree": 0, "too_close_to_tell": 2}, "mean_difference": 0.625, "mean_absolute_difference_as_percent_of_the_mean_size": 4.9, "mean_absolute_difference_in_changes_between_members_as_percent_of_their_mean_size": 56.0}, "r²SCAN-D4 against ωB97M-V": {"on_each_member's_sign": {"agree": 4, "disagree": 0}, "on_each_pair's_order": {"agree": 4, "disagree": 0, "too_close_to_tell": 2}, "mean_difference": 0.975, "mean_absolute_difference_as_percent_of_the_mean_size": 3.4, "mean_absolute_difference_in_changes_between_members_as_percent_of_their_mean_size": 40.0}, "LC-ωPBE-D3(BJ) against ωB97M-V": {"on_each_member's_sign": {"agree": 4, "disagree": 0}, "on_each_pair's_order": {"agree": 4, "disagree": 0, "too_close_to_tell": 2}, "mean_difference": -3.12, "mean_absolute_difference_as_percent_of_the_mean_size": 4.9, "mean_absolute_difference_in_changes_between_members_as_percent_of_their_mean_size": 5.0}, "ωB97M-V in C-PCM against ωB97M-V": {"on_each_member's_sign": {"agree": 4, "disagree": 0}, "on_each_pair's_order": {"agree": 4, "disagree": 0, "too_close_to_tell": 2}, "mean_difference": 5.9, "mean_absolute_difference_as_percent_of_the_mean_size": 9.3, "mean_absolute_difference_in_changes_between_members_as_percent_of_their_mean_size": 38.2}}}, {"quantity": "the path's highest free energy above the separate reactants at 25 °C, in kJ/mol", "methods_and_checks": ["Each cluster is a free molecule, whose name gives the bond that breaks after a dash, or as atoms 1 and 2 of its SMILES, and one step's rate isn't a film's etch rate. The functionals' values are def2-TZVPD single points by PySCF 2.15.1, in SMD water unless another continuum is named, on B3LYP-D4's structures, which a learned potential proposed, and with B3LYP-D4's vibrations. Any CCSD(T) is Psi4 1.11's DLPNO, with MP2's correction to the basis limit and ωB97M-V's solvation. The separate reactants are the cluster alone, and the etchant with its waters, each at 1 mol/L but for water, which is pure. Every method's barrier is along the path whose top is the lowest found by ωB97M-V, though it may start from a minimum beside that path, and every method's highest free energy is on that same path, which needn't be the lowest by the other methods. These calculations missed their check against measurements. ωB97M-V's barriers are 13 kJ/mol (17%) off on average for molecules in water, and order 49 of 53 clearly different pairs rightly, but its differences are about as far off as the measured ones are large. Against films' etch rates it's 27 kJ/mol (30%) off for Si, Ge and their compounds, and 44 (54%) too low for metals' oxides. It orders only 24 of 35 clear pairs of films rightly, and wrongly makes nitride faster than silica in dilute HF, and Ge slower than Si in H₂O₂.", "Water's own path also runs in such a bath, so a barrier above water's doesn't mean that this etchant slows the step."], "members": [{"member": "SiH₃–OH", "ωB97M-V": 57.1, "PBE0-D3(BJ)": 53.5, "r²SCAN-D4": 54.7, "LC-ωPBE-D3(BJ)": 54.0, "ωB97M-V in C-PCM": 59.1}, {"member": "SiH₂(SiH₃)–OH", "ωB97M-V": 62.5, "PBE0-D3(BJ)": 61.2, "r²SCAN-D4": 62.5, "LC-ωPBE-D3(BJ)": 58.9, "ωB97M-V in C-PCM": 70.7}, {"member": "SiH(SiH₃)₂–OH", "ωB97M-V": 60.6, "PBE0-D3(BJ)": 63.7, "r²SCAN-D4": 63.6, "LC-ωPBE-D3(BJ)": 57.6, "ωB97M-V in C-PCM": 67.0}, {"member": "Si(SiH₃)₃–OH", "ωB97M-V": 73.2, "PBE0-D3(BJ)": 77.5, "r²SCAN-D4": 76.5, "LC-ωPBE-D3(BJ)": 70.4, "ωB97M-V in C-PCM": 80.2}], "agreement": {"margin": 4.0, "all methods": {"on_each_member's_sign": {"agree": 4, "disagree": 0}, "on_each_pair's_order": {"agree": 4, "disagree": 0, "too_close_to_tell": 2}}, "PBE0-D3(BJ) against ωB97M-V": {"on_each_member's_sign": {"agree": 4, "disagree": 0}, "on_each_pair's_order": {"agree": 4, "disagree": 0, "too_close_to_tell": 2}, "mean_difference": 0.625, "mean_absolute_difference_as_percent_of_the_mean_size": 4.9, "mean_absolute_difference_in_changes_between_members_as_percent_of_their_mean_size": 56.0}, "r²SCAN-D4 against ωB97M-V": {"on_each_member's_sign": {"agree": 4, "disagree": 0}, "on_each_pair's_order": {"agree": 4, "disagree": 0, "too_close_to_tell": 2}, "mean_difference": 0.975, "mean_absolute_difference_as_percent_of_the_mean_size": 3.4, "mean_absolute_difference_in_changes_between_members_as_percent_of_their_mean_size": 40.0}, "LC-ωPBE-D3(BJ) against ωB97M-V": {"on_each_member's_sign": {"agree": 4, "disagree": 0}, "on_each_pair's_order": {"agree": 4, "disagree": 0, "too_close_to_tell": 2}, "mean_difference": -3.12, "mean_absolute_difference_as_percent_of_the_mean_size": 4.9, "mean_absolute_difference_in_changes_between_members_as_percent_of_their_mean_size": 5.0}, "ωB97M-V in C-PCM against ωB97M-V": {"on_each_member's_sign": {"agree": 4, "disagree": 0}, "on_each_pair's_order": {"agree": 4, "disagree": 0, "too_close_to_tell": 2}, "mean_difference": 5.9, "mean_absolute_difference_as_percent_of_the_mean_size": 9.3, "mean_absolute_difference_in_changes_between_members_as_percent_of_their_mean_size": 38.2}}}]}